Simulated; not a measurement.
{"series": "Wet etching by F⁻, with 3 further water molecules: Ge(SiH₃)–SiH₃, with H or F on the centre", "what_changes": "the number of F groups on the centre", "about": "These values are gathered from the members' own records, and the series may have further members that aren't given here. A pair of members is compared in the methods that have both. The methods disagree on it if two put it in opposite orders, each by more than any stated margin, and it's otherwise too close to tell if one is within that margin. Signs are counted likewise. A percentage is null where the mean size is within the margin. Agreement between methods doesn't show that they're right.", "quantities": [{"quantity": "the free-energy barrier at 25 °C, in kJ/mol, as the largest rise from the separate reactants, their complex or an intermediate", "methods_and_checks": ["Each cluster is a free molecule, whose name gives the bond that breaks after a dash, or as atoms 1 and 2 of its SMILES, and one step's rate isn't a film's etch rate. The functionals' values are def2-TZVPD single points by PySCF 2.15.1, in SMD water unless another continuum is named, on B3LYP-D4's structures, which a learned potential proposed, and with B3LYP-D4's vibrations. Any CCSD(T) is Psi4 1.11's DLPNO, with MP2's correction to the basis limit and ωB97M-V's solvation. The separate reactants are the cluster alone, and the etchant with its waters, each at 1 mol/L but for water, which is pure. Every method's barrier is along the path whose top is the lowest found by ωB97M-V, though it may start from a minimum beside that path, and every method's highest free energy is on that same path, which needn't be the lowest by the other methods. These calculations missed their check against measurements. ωB97M-V's barriers are 13 kJ/mol (17%) off on average for molecules in water, and order 49 of 53 clearly different pairs rightly, but its differences are about as far off as the measured ones are large. Against films' etch rates it's 27 kJ/mol (30%) off for Si, Ge and their compounds, and 44 (54%) too low for metals' oxides. It orders only 24 of 35 clear pairs of films rightly, and wrongly makes nitride faster than silica in dilute HF, and Ge slower than Si in H₂O₂."], "members": [{"member": "GeH₂(SiH₃)–SiH₃", "note": "Direct.", "ωB97M-V": 168.5, "PBE0-D3(BJ)": 174.1, "r²SCAN-D4": 174.2, "LC-ωPBE-D3(BJ)": 187.6, "CCSD(T)": 187.1, "ωB97M-V in C-PCM": 164.7}, {"member": "GeH(SiH₃)F–SiH₃", "note": "Associative.", "ωB97M-V": 143.3, "PBE0-D3(BJ)": 147.7, "r²SCAN-D4": 141.9, "LC-ωPBE-D3(BJ)": 162.4, "ωB97M-V in C-PCM": 136.2}, {"member": "Ge(SiH₃)F₂–SiH₃", "note": "Associative. Its record lists a doubt.", "ωB97M-V": 131.4, "PBE0-D3(BJ)": 136.6, "r²SCAN-D4": 124.8, "LC-ωPBE-D3(BJ)": 151.4, "ωB97M-V in C-PCM": 121.8}], "agreement": {"margin": 4.0, "all methods": {"on_each_member's_sign": {"agree": 3, "disagree": 0}, "on_each_pair's_order": {"agree": 3, "disagree": 0}}, "PBE0-D3(BJ) against ωB97M-V": {"on_each_member's_sign": {"agree": 3, "disagree": 0}, "on_each_pair's_order": {"agree": 3, "disagree": 0}, "mean_difference": 5.07, "mean_absolute_difference_as_percent_of_the_mean_size": 3.4, "mean_absolute_difference_in_changes_between_members_as_percent_of_their_mean_size": 3.2}, "r²SCAN-D4 against ωB97M-V": {"on_each_member's_sign": {"agree": 3, "disagree": 0}, "on_each_pair's_order": {"agree": 3, "disagree": 0}, "mean_difference": -0.767, "mean_absolute_difference_as_percent_of_the_mean_size": 3.1, "mean_absolute_difference_in_changes_between_members_as_percent_of_their_mean_size": 33.2}, "LC-ωPBE-D3(BJ) against ωB97M-V": {"on_each_member's_sign": {"agree": 3, "disagree": 0}, "on_each_pair's_order": {"agree": 3, "disagree": 0}, "mean_difference": 19.4, "mean_absolute_difference_as_percent_of_the_mean_size": 13.1, "mean_absolute_difference_in_changes_between_members_as_percent_of_their_mean_size": 2.4}, "ωB97M-V in C-PCM against ωB97M-V": {"on_each_member's_sign": {"agree": 3, "disagree": 0}, "on_each_pair's_order": {"agree": 3, "disagree": 0}, "mean_difference": -6.83, "mean_absolute_difference_as_percent_of_the_mean_size": 4.6, "mean_absolute_difference_in_changes_between_members_as_percent_of_their_mean_size": 15.6}}}, {"quantity": "the path's highest free energy above the separate reactants at 25 °C, in kJ/mol", "methods_and_checks": ["Each cluster is a free molecule, whose name gives the bond that breaks after a dash, or as atoms 1 and 2 of its SMILES, and one step's rate isn't a film's etch rate. The functionals' values are def2-TZVPD single points by PySCF 2.15.1, in SMD water unless another continuum is named, on B3LYP-D4's structures, which a learned potential proposed, and with B3LYP-D4's vibrations. Any CCSD(T) is Psi4 1.11's DLPNO, with MP2's correction to the basis limit and ωB97M-V's solvation. The separate reactants are the cluster alone, and the etchant with its waters, each at 1 mol/L but for water, which is pure. Every method's barrier is along the path whose top is the lowest found by ωB97M-V, though it may start from a minimum beside that path, and every method's highest free energy is on that same path, which needn't be the lowest by the other methods. These calculations missed their check against measurements. ωB97M-V's barriers are 13 kJ/mol (17%) off on average for molecules in water, and order 49 of 53 clearly different pairs rightly, but its differences are about as far off as the measured ones are large. Against films' etch rates it's 27 kJ/mol (30%) off for Si, Ge and their compounds, and 44 (54%) too low for metals' oxides. It orders only 24 of 35 clear pairs of films rightly, and wrongly makes nitride faster than silica in dilute HF, and Ge slower than Si in H₂O₂."], "members": [{"member": "GeH₂(SiH₃)–SiH₃", "ωB97M-V": 168.5, "PBE0-D3(BJ)": 174.1, "r²SCAN-D4": 174.2, "LC-ωPBE-D3(BJ)": 187.6, "CCSD(T)": 187.1, "ωB97M-V in C-PCM": 164.7}, {"member": "GeH(SiH₃)F–SiH₃", "ωB97M-V": 143.3, "PBE0-D3(BJ)": 147.7, "r²SCAN-D4": 141.9, "LC-ωPBE-D3(BJ)": 162.4, "ωB97M-V in C-PCM": 136.2}, {"member": "Ge(SiH₃)F₂–SiH₃", "ωB97M-V": 131.4, "PBE0-D3(BJ)": 136.6, "r²SCAN-D4": 124.8, "LC-ωPBE-D3(BJ)": 151.4, "ωB97M-V in C-PCM": 121.6}], "agreement": {"margin": 4.0, "all methods": {"on_each_member's_sign": {"agree": 3, "disagree": 0}, "on_each_pair's_order": {"agree": 3, "disagree": 0}}, "PBE0-D3(BJ) against ωB97M-V": {"on_each_member's_sign": {"agree": 3, "disagree": 0}, "on_each_pair's_order": {"agree": 3, "disagree": 0}, "mean_difference": 5.07, "mean_absolute_difference_as_percent_of_the_mean_size": 3.4, "mean_absolute_difference_in_changes_between_members_as_percent_of_their_mean_size": 3.2}, "r²SCAN-D4 against ωB97M-V": {"on_each_member's_sign": {"agree": 3, "disagree": 0}, "on_each_pair's_order": {"agree": 3, "disagree": 0}, "mean_difference": -0.767, "mean_absolute_difference_as_percent_of_the_mean_size": 3.1, "mean_absolute_difference_in_changes_between_members_as_percent_of_their_mean_size": 33.2}, "LC-ωPBE-D3(BJ) against ωB97M-V": {"on_each_member's_sign": {"agree": 3, "disagree": 0}, "on_each_pair's_order": {"agree": 3, "disagree": 0}, "mean_difference": 19.4, "mean_absolute_difference_as_percent_of_the_mean_size": 13.1, "mean_absolute_difference_in_changes_between_members_as_percent_of_their_mean_size": 2.4}, "ωB97M-V in C-PCM against ωB97M-V": {"on_each_member's_sign": {"agree": 3, "disagree": 0}, "on_each_pair's_order": {"agree": 3, "disagree": 0}, "mean_difference": -6.9, "mean_absolute_difference_as_percent_of_the_mean_size": 4.7, "mean_absolute_difference_in_changes_between_members_as_percent_of_their_mean_size": 16.2}}}]}